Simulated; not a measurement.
{"formula": "Rb2RaBr4", "space_group": "I-42d", "property": "Bader charges", "method": {"name": "r²SCAN+rVV10, with Bader's analysis of the density", "program": "our DFT code", "known_error": "In our tests on over 100 crystals, our DFT code's and VASP's mean charges of an element differed by 0.01 e in the median, and by about 0.3 e at most, in perchlorates, where our DFT code's match a calculation with all the electrons."}, "notes": ["A Bader charge is not an oxidation state: in a salt it's usually smaller, and in an alloy it also counts how the atoms share the space.", "Our own script averages the atoms' charges, and gives any maximum of the density on a bond between two like atoms of a non-metal or metalloid to those atoms.", "The values leave out spin–orbit coupling.", "The remaining notes are on the crystal's structure and ground state.", "Nearly all the compounds of Ra from which the hull is built are copies of like elements' compounds, so a missing competing phase is likelier than usual.", "The gap of a halide in r²SCAN+rVV10 is typically 25 to 35% too narrow, by our tests.", "With spin–orbit coupling a gap in r²SCAN+rVV10 is usually too narrow, so it needn't be nearer the real one than the gap without."], "values": {"mean_charges_e": {"Rb": 0.84, "Ra": 1.6, "Br": -0.82}, "mean_basin_volumes_Å3": {"Rb": 27.7, "Ra": 32.0, "Br": 41.5}}, "structure": {"cell": {"a": 10.029, "c": 10.081}, "sites": [["Rb", "8d", 0.3833, 0.25, 0.125], ["Ra", "4a", 0, 0, 0], ["Br", "16e", 0.0725, 0.1766, 0.2938]], "relaxed_in": "r²SCAN+rVV10", "starting_structure": "a guess, made by putting other elements into another crystal's structure, with its cell estimated from like compounds, by learned potentials and a fit to DFT's volumes"}, "ground_state": {"method": "r²SCAN+rVV10", "program": "our DFT code", "energy_above_hull_meV_per_atom": 0, "magnetic_order": "none"}, "run_times": {"this_property": ["Our DFT code, r²SCAN+rVV10 single point with Bader charges (14 atoms, 72 k-points): 49 s on 4 vCPUs (Intel Xeon)."]}}